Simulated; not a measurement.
{"formula": "SrRhH5", "space_group": "Pbcm", "property": "effective masses", "method": {"name": "r²SCAN without spin–orbit coupling or phonons, as the bare bands' conductivity masses, averaged over each edge's carriers at 300 K", "program": "The DFT code and BoltzTraP2 26.3.1", "known_error": "We have no test on the edges of a gap that may lie between d levels, whose masses depend strongly on the functional."}, "notes": ["A carrier's mass is the harmonic mean over directions.", "The distance to the next band is the least at one k-point, among the states within 0.1 eV of the edge.", "Coordinates of k are in the reciprocal axes of the conventional cell.", "The remaining notes are on the crystal's structure and ground state.", "The gap in r²SCAN is typically 20 to 30% too narrow, by our tests."], "values": {"electron_mass_mₑ": 1.1, "electron_masses_by_direction_mₑ": {"along c": 0.52, "along b": 1.4, "along a": 7.2}, "electron_density_of_states_mass_mₑ": 4.3, "effective_density_of_conduction_states_at_300_K_per_cm3": 2.2e+20, "conduction_bottom_at": "near k = (0.14, 0, 0.43)", "distance_to_the_next_conduction_band_eV": 0.0, "hole_mass_mₑ": 0.85, "hole_masses_by_direction_mₑ": {"along a": 0.35, "along c": 1.6, "along b": 15}, "hole_density_of_states_mass_mₑ": 2.1, "effective_density_of_valence_states_at_300_K_per_cm3": 7.6e+19, "valence_top_at": "Γ", "distance_to_the_next_valence_band_eV": 0.0}, "structure": {"cell": {"a": 4.969, "b": 12.065, "c": 4.709}, "sites": [["Sr", "4d", 0.2351, 0.1164, 0.25], ["Rh", "4d", 0.2504, 0.8406, 0.25], ["H", "4c", 0.8901, 0.25, 0], ["H", "4d", 0.0471, 0.3996, 0.25], ["H", "4d", 0.4313, 0.3036, 0.25], ["H", "8e", 0.3219, 0.5716, 0.5085]], "relaxed_in": "r²SCAN", "starting_structure": "a guess, made by putting other elements into another crystal's structure, and relaxing or resizing it with learned potentials"}, "ground_state": {"method": "r²SCAN", "program": "dft", "energy_above_hull_meV_per_atom": 0, "magnetic_order": "none"}, "run_times": {"this_property": ["r²SCAN single point with band energies, 6 runs (28 atoms, 32 k-points): from 8 s (bands at 253 k-points) to 20 s (bands at 237 k-points) on 16 vCPUs, summing to 73 s.", "r²SCAN single point with band energies (28 atoms, 32 k-points, bands at 1 k-point): 6 s on 4 vCPUs (AMD EPYC).", "BoltzTraP2, band interpolation and Boltzmann transport (28 atoms, 6 bands, 754 irreducible k-points): 20 s on 4 vCPUs (AMD EPYC).", "Together these used 21 vCPU-minutes."]}}